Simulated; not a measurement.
{"series": "C at the Σ3 (111)[1-10] symmetric tilt boundary of fcc metals", "what_changes": "the host", "about": "These values are gathered from the members' own records, and the series may have further members that aren't given here. A pair of members is compared in the methods that have both. The methods disagree on it if two put it in opposite orders, each by more than any stated margin, and it's otherwise too close to tell if one is within that margin. Signs are counted likewise. A percentage is null where the mean size is within the margin. Agreement between methods doesn't show that they're right.", "quantities": [{"quantity": "segregation energy, in eV: the guest's lowest form at the boundary less its lowest in the bulk, so negative where it's bound", "methods_and_checks": ["r²SCAN relaxations, from a learned potential's search, with the other methods as single points on those structures, scaled to their own lattices. They're at 0 K, with one guest in a small periodic cell. In our tests on 14 cases in metals, twice the area moved the lowest segregation energy by 0.04 eV on average (6% of the mean size, and at most 0.20 eV), and the change in the work of separation by 0.05 eV on average (5% of the mean size, and at most 0.39 eV). Harder searches on other potentials found a form over 0.05 eV lower, in the bulk or at the boundary, in none of 40 random cases, and on the faces in 1 of 40. This sort missed its lab check, of segregation energies in metals. Differences between guests' enthalpies in one metal were off by 0.43 eV, or 139% of their measured size. The median of three of our higher-energy boundaries stood for a polycrystal. Ours is the lowest site's energy at 0 K, while a measurement is made hot, and averages over many sites."], "members": [{"member": "Cu", "r²SCAN": -0.04, "PBEsol": -0.04, "RPBE": -0.03}, {"member": "Rh", "r²SCAN": 0.0, "PBEsol": 0.0, "RPBE": 0.0}, {"member": "Ir", "r²SCAN": 0.02, "PBEsol": 0.01, "RPBE": 0.01}], "agreement": {"margin": 0.05, "all methods": {"on_each_member's_sign": {"agree": 0, "disagree": 0, "too_close_to_tell": 3}, "on_each_pair's_order": {"agree": 0, "disagree": 0, "too_close_to_tell": 3}}, "PBEsol against r²SCAN": {"on_each_member's_sign": {"agree": 0, "disagree": 0, "too_close_to_tell": 3}, "on_each_pair's_order": {"agree": 0, "disagree": 0, "too_close_to_tell": 3}, "mean_difference": -0.00333, "mean_absolute_difference_as_percent_of_the_mean_size": null, "mean_absolute_difference_in_changes_between_members_as_percent_of_their_mean_size": null}, "RPBE against r²SCAN": {"on_each_member's_sign": {"agree": 0, "disagree": 0, "too_close_to_tell": 3}, "on_each_pair's_order": {"agree": 0, "disagree": 0, "too_close_to_tell": 3}, "mean_difference": 0.0, "mean_absolute_difference_as_percent_of_the_mean_size": null, "mean_absolute_difference_in_changes_between_members_as_percent_of_their_mean_size": null}}}, {"quantity": "change in the ideal work of separation, in eV for each guest, when the boundary is parted into two free faces, with the guest in its lowest form on or just under either face", "methods_and_checks": ["r²SCAN relaxations, from a learned potential's search, with the other methods as single points on those structures, scaled to their own lattices. They're at 0 K, with one guest in a small periodic cell. In our tests on 14 cases in metals, twice the area moved the lowest segregation energy by 0.04 eV on average (6% of the mean size, and at most 0.20 eV), and the change in the work of separation by 0.05 eV on average (5% of the mean size, and at most 0.39 eV). Harder searches on other potentials found a form over 0.05 eV lower, in the bulk or at the boundary, in none of 40 random cases, and on the faces in 1 of 40. This sort passed its lab check, of the sign of a guest's effect on cohesion in metals. Most of those measurements are loose, and the size of the change is unchecked."], "members": [{"member": "Cu", "r²SCAN": -0.26, "PBEsol": -0.25, "RPBE": -0.19}, {"member": "Rh", "note": "In r²SCAN, on the faces, the cell without the guest is magnetic, which may be an artefact.", "r²SCAN": -0.75, "PBEsol": -0.65, "RPBE": -0.63}, {"member": "Ir", "r²SCAN": -2.38, "PBEsol": -2.18, "RPBE": -2.15}], "agreement": {"margin": 0.05, "all methods": {"on_each_member's_sign": {"agree": 3, "disagree": 0}, "on_each_pair's_order": {"agree": 3, "disagree": 0}}, "PBEsol against r²SCAN": {"on_each_member's_sign": {"agree": 3, "disagree": 0}, "on_each_pair's_order": {"agree": 3, "disagree": 0}, "mean_difference": 0.103, "mean_absolute_difference_as_percent_of_the_mean_size": 9.1, "mean_absolute_difference_in_changes_between_members_as_percent_of_their_mean_size": 9.0}, "RPBE against r²SCAN": {"on_each_member's_sign": {"agree": 3, "disagree": 0}, "on_each_pair's_order": {"agree": 3, "disagree": 0}, "mean_difference": 0.14, "mean_absolute_difference_as_percent_of_the_mean_size": 12.4, "mean_absolute_difference_in_changes_between_members_as_percent_of_their_mean_size": 7.5}}}]}